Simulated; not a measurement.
{"reaction": "SiF4 + GeH3 → SiF3 + GeH3F", "what": "Abstraction in the gas: GeH3 takes F from Si.", "about": "One reaction of two uncharged molecules in the gas. The first is a precursor for atomic layer or chemical vapour deposition, a fragment of one or the product of its earlier exchanges, and the other a co-reactant, etchant, by-product or radical that it may meet. Such reactions run where doses overlap, and are only analogues of those on a surface. The reaction was listed by rule, so the same pair may react faster in another way, and its molecules may never have been made. Each is taken as a monomer, though some, such as BH3 and many of Al's, dimerise. Formulas show which atoms are joined, and no multiple bonds.", "method": {"program": "PySCF 2.15.1, in Gaussian basis sets with density fitting. Elements beyond Kr have scalar-relativistic core potentials, and lighter ones no relativity.", "search": "The learned potential OrbMol-v2 searched each molecule's shapes, conformers and spins. It sought the path from random guesses with the bonds half made, and by drawing the free molecules together, and followed each saddle down on both sides. Isomers of one complex are taken to interconvert freely.", "structures": "The lowest few forms of each molecule and the lowest path's saddles were relaxed in ωB97X-D3(BJ), in def2-TZVP with def2-SVP on C and H. So were that path's intermediates, and the reactants' complex and the deepest one where the potential binds them by over 34 kJ/mol, in one whole spin. That functional also gave the harmonic vibrations (by finite differences), the dipoles, the Mayer bond orders and the Hirshfeld charges, whose free atoms are spherical, spin-restricted Hartree–Fock ones.", "energies": "Single points on those structures in def2-TZVPD, with no counterpoise correction. ωB97M-V is the main method, and each molecule has the spin that is lowest in it. Open shells are unrestricted, and so is a singlet saddle, pair's complex or molecule with a partly filled d shell, where ωB97X-D3(BJ) finds that lower. Those states were tested for stability only in that functional, from which the others start. The d⁰ molecules of Cr, Ru and Os were tested too, unless a doubt says otherwise, but are taken as open shells only where all four functionals prefer that by 8 kJ/mol or more, since exact exchange favours it. Other singlet molecules are restricted and untested. r²SCAN has no exact exchange, and usually puts barriers too low. Spin–orbit coupling is left out, but for the levels of free O, OH and halogen atoms, which are from separate first-order PBE0 runs in our DFT code.", "CCSD(T)": "On restricted Hartree–Fock orbitals with a frozen core, in def2-TZVPP, plus MP2's change on going to def2-QZVPP. It isn't extrapolated to a complete basis. Transition metals' outer s and p shells, and the d shells of Ga to Br and In to I, are correlated in these valence bases with no counterpoise correction, which overbinds their saddles and complexes (by up to 26 kJ/mol, or 39%, in a few tests in MP2).", "thermal_terms": "Ideal gases at 1 bar, of rigid rotors with unscaled harmonic vibrations, each in one conformer. The entropy of modes under about 100 cm⁻¹ is damped by Grimme's formula. All the methods share these terms.", "rates": "Transition-state theory from the free reactants over each saddle, with Eckart's tunnelling. That is in series with their meeting, as hard spheres 5 Å across, and with the products' parting, by detailed balance with such a meeting (or for a single product, with its falling apart at kT/h). They're forward rates, in the limit of high pressure, with any complex in a steady state. An error of 10 kJ/mol changes one eightfold at 300 °C. The shared entropies' error can be tenfold too, and isn't in the spread."}, "known_errors": ["Against measurements on small molecules, ωB97M-V missed three of our five marks. Its reaction enthalpies are off by 7 kJ/mol on average (8%) in 27 cases with no transition metal, which passed, and by 20 (24%) in 14 with one, which missed. Its 16 rates of abstraction are off threefold on average, which passed. Its 12 other rates are off twentyfold, and their changes between like cases by 106%, which missed. The worst are its only two of transition metals: Ti(NMe2)4 with NH3 is ten million times too slow, for no known reason, and Fe(CO)4 with H2, which changes spin, 20,000 times too fast. Its 20 activation energies are off by 7 kJ/mol (42%), which missed. In that order CCSD(T), which lacks that Ti case, is off by 6%, 16%, elevenfold, eightfold and 21%. Four more cases have no calculated rate. Nearly all the rates are of silanes and germanes, and none is of Mo, W, Ru, Rh or Ir, nor of an exchange between centres, a silylation, an addition to an oxo or a transfer of O.", "In 47 random cases with a rate, most of them small, a separate search from other random starts gave one over ten times higher in 1 (2%), by 300,000 times, and over ten times lower in 2.", "DFT refines only the potential's lowest saddle for a stage, unless that fails. "], "molecules": {"SiF4": {"spin": "singlet", "reacting_bonds": ["Si–F 1.57 Å, order 1.20"], "charges_e": ["Si +0.69"], "dipole_D": 0.0, "symmetry_number": 12}, "GeH3": {"spin": "doublet", "dipole_D": 0.02, "symmetry_number": 3}, "SiF3": {"spin": "doublet", "dipole_D": 1.17, "symmetry_number": 3}, "GeH3F": {"spin": "singlet", "reacting_bonds": ["Ge–F 1.75 Å, order 0.92"], "charges_e": ["Ge +0.41"], "dipole_D": 2.18, "symmetry_number": 3}}, "reaction_enthalpy_at_298_K_kJ_mol": {"ωB97M-V": 156.6, "PW6B95-D3(BJ)": 144.8, "PBE0-D3(BJ)": 143.0, "r²SCAN-D4": 146.9, "CCSD(T)": 159.8, "range": "16.8 kJ/mol, 11% of their mean size", "signs": "agree"}, "of_which_zero_point_kJ_mol": 3.1, "reaction_entropy_at_298_K_J_mol_K": 21.5, "ωB97M-V_reaction_free_energy_at_1_bar_kJ_mol": {"100 °C": 148.6, "200 °C": 146.5, "300 °C": 144.5, "400 °C": 142.5}, "paths": [{"whole_spin": "doublet", "tries": 192, "path": "The lowest found. A lower one may exist.", "stages": [{"saddle_between": "the reactants' complex and the products' complex, by descents in DFT", "imaginary_mode_cm-1": "154i", "enthalpy_over_the_free_reactants_at_298_K_kJ_mol": {"ωB97M-V": 164.2, "PW6B95-D3(BJ)": 151.1, "PBE0-D3(BJ)": 147.7, "r²SCAN-D4": 146.3, "CCSD(T)": 179.5, "range": "33.2 kJ/mol, 21% of their mean size", "signs": "agree"}, "of_which_zero_point_kJ_mol": 5.1, "entropy_at_298_K_J_mol_K": -129.5, "parting": ["Si–F 2.03 Å, order 0.41"], "forming": ["Ge–F 1.88 Å, order 0.58"], "other_bonds_between_the_two": ["Si–Ge 2.78 Å, order 0.43"], "charge_on_the_first_reactants_atoms_e": -0.26, "spin_on_them": 0.74, "structure_Å": "F 0.00 0.00 0.00; Si -1.51 0.18 0.45; F -2.13 -0.79 -1.22; F -1.97 -1.05 1.34; F -1.47 1.41 1.48; Ge -3.22 0.67 -1.69; H -2.39 1.91 -2.00; H -4.34 0.87 -0.67; H -3.73 -0.01 -2.96"}]}], "rates": {"°C": [100, 200, 300, 400], "log10_rate_constant_cm3_per_molecule_and_s": {"ωB97M-V": [-36.2, -31.2, -27.9, -25.6], "PW6B95-D3(BJ)": [-34.4, -29.7, -26.7, -24.5], "PBE0-D3(BJ)": [-33.9, -29.4, -26.4, -24.3], "r²SCAN-D4": [-33.7, -29.2, -26.3, -24.2], "CCSD(T)": [-38.3, -32.9, -29.3, -26.7], "range": [4.6, 3.7, 3.0, 2.5]}, "ωB97M-V_log10_chance_per_collision": [-26.7, -21.8, -18.5, -16.2], "ωB97M-V_limited_at_300_°C_by": "a saddle", "ωB97M-V_tunnelling_factor_at_the_highest_saddle": [1.0, 1.0, 1.0, 1.0]}, "run_times": ["search over shapes, conformers and spins, with the learned potential OrbMol-v2, 4 runs (4 to 5 atoms): 10 to 18 s each on 4 vCPUs (AMD EPYC, Intel Xeon).", "ωB97X-D3(BJ) relaxations and vibrations, and single points in four functionals, in PySCF (5 atoms): 58 s on 8 vCPUs (AMD EPYC).", "ωB97X-D3(BJ) relaxations and vibrations, and single points in four functionals, in PySCF, 3 runs (4 to 5 atoms): 32 to 96 s each on 4 vCPUs (AMD EPYC, Intel Xeon).", "search for a reaction's path, with the learned potential OrbMol-v2, 2 runs (9 atoms): 153 to 238 s each on 16 vCPUs (AMD EPYC).", "ωB97X-D3(BJ) saddle search and vibrations, and single points in four functionals, in PySCF (9 atoms): 1,156 s on 8 vCPUs (AMD EPYC).", "CCSD(T) in a triple-zeta basis, and MP2 in that and a quadruple-zeta one, in PySCF (9 atoms): 3,977 s on 16 vCPUs (AMD EPYC).", "CCSD(T) in a triple-zeta basis, and MP2 in that and a quadruple-zeta one, in PySCF, 2 runs (4 to 5 atoms): 86 to 155 s each on 8 vCPUs (AMD EPYC, Intel Xeon).", "CCSD(T) in a triple-zeta basis, and MP2 in that and a quadruple-zeta one, in PySCF, 2 runs (4 to 5 atoms): 47 to 65 s each on 4 vCPUs (AMD EPYC, Intel Xeon)."]}